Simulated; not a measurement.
{"material": "amorphous Si₈₁Sc₁₁Y₈ oxide", "family": "silicate, aluminate and oxynitride glasses", "design": {"Al": 0, "Mg": 0, "Sr": 0, "La": 0, "Y": 8, "Sc": 11, "Ta": 0, "Ti": 0, "nitrogen": 0}, "nominal_atomic_percent": {"Si": 27.88, "Sc": 3.79, "Y": 2.75, "O": 65.58}, "method": "One small cell of this glass, which a learned potential quenched from the melt. r²SCAN in the DFT code relaxed the atoms without spin, in a cell whose volume the potential had set, and HSE06 was run on the result. A gap lies between a cell's highest filled and lowest empty levels at Γ, so tail and defect states count. The formation energy is from the elements' crystals and O₂ and N₂ molecules, with no correction. The quench is many orders of magnitude faster than any real melt's, and the glass has no hydrogen or pores, so a deposited film may be denser or lighter. This composition may crystallise or unmix when it is really melted.", "check_against_measurements": "None of these values has been checked against measurements.", "atoms_in_the_cell": {"O": 53, "Sc": 3, "Si": 22, "Y": 3}, "shows_crystalline_order": false, "formation_energy_ev_per_atom": -3.084, "r2scan_gap_ev": 5.081, "hse06_gap_ev": 6.374, "relaxation": {"converged": true, "steps": 9, "energy_change_ev": -0.093, "largest_force_left_ev_per_angstrom": 0.03}, "structure_from_the_learned_potential": {"cubic_cell_side_angstrom": 10.64, "positions_angstrom": {"O": [[5.394, 6.904, 7.256], [4.832, 9.202, 4.885], [2.579, 1.524, 5.573], [1.401, 10.318, 4.274], [5.986, 0.13, 2.86], [6.574, 8.86, 1.413], [6.655, 5.83, 10.118], [0.206, 8.902, 0.564], [9.376, 6.229, 4.9], [8.936, 3.131, 5.1], [10.603, 7.881, 6.598], [2.655, 0.067, 9.276], [7.25, 7.302, 3.522], [2.946, 4.001, 4.934], [0.63, 0.916, 1.541], [10.549, 1.236, 5.969], [8.617, 10.094, 2.715], [0.683, 3.7, 1.223], [2.896, 4.526, 7.436], [5.274, 0.353, 9.671], [2.662, 5.425, 1.692], [6.953, 2.455, 3.432], [2.359, 4.196, 9.987], [4.904, 3.924, 9.296], [1.341, 8.084, 8.99], [7.2, 9.158, 9.468], [1.574, 9.95, 6.775], [6.873, 5.673, 5.435], [8.086, 4.763, 3.229], [3.727, 6.266, 9.16], [7.726, 0.909, 8.662], [6.784, 4.726, 7.739], [7.992, 7.106, 7.455], [0.632, 3.69, 6.348], [9.543, 2.547, 2.681], [9.128, 2.852, 7.604], [3.532, 7.496, 3.279], [6.962, 9.666, 6.457], [4.443, 8.623, 9.077], [4.463, 10.421, 7.221], [10.153, 9.727, 8.338], [0.602, 7.873, 4.017], [2.536, 7.896, 0.806], [4.928, 6.96, 1.376], [0.699, 6.172, 0.12], [1.394, 5.997, 5.584], [4.241, 2.114, 3.501], [5.727, 1.037, 5.322], [7.538, 3.274, 9.733], [1.554, 2.518, 3.348], [9.892, 1.854, 9.866], [2.953, 7.752, 6.968], [7.381, 0.565, 0.599]], "Sc": [[8.276, 9.011, 7.719], [5.59, 8.195, 3.121], [6.036, 7.638, 10.473]], "Si": [[1.318, 0.504, 5.658], [0.106, 6.953, 5.235], [8.378, 3.211, 3.586], [5.532, 10.202, 5.994], [3.499, 4.66, 8.941], [6.865, 0.099, 9.773], [5.725, 1.475, 3.778], [1.97, 4.562, 6.104], [1.152, 7.736, 10.585], [6.486, 4.444, 9.306], [4.105, 10.257, 8.802], [1.576, 4.864, 0.595], [9.966, 2.746, 6.259], [4.068, 7.386, 8.019], [0.438, 2.405, 2.165], [0.719, 8.846, 7.677], [7.899, 6.031, 4.234], [6.818, 6.136, 6.982], [8.615, 2.27, 9.018], [2.87, 2.515, 4.286], [7.255, 10.264, 1.914], [3.375, 6.884, 1.78]], "Y": [[0.628, 0.279, 10.044], [0.019, 9.626, 2.679], [2.693, 8.496, 4.995]]}}, "structure_relaxed_by_dft": {"cubic_cell_side_angstrom": 10.64, "positions_angstrom": {"O": [[5.461, 6.949, 7.377], [4.85, 9.164, 4.862], [2.565, 1.518, 5.568], [1.386, 10.299, 4.264], [5.966, 0.194, 2.834], [6.559, 8.894, 1.426], [6.643, 5.841, 10.072], [0.196, 8.886, 0.557], [9.352, 6.242, 4.951], [8.959, 3.132, 5.106], [10.617, 7.895, 6.597], [2.653, 0.072, 9.254], [7.309, 7.318, 3.472], [2.922, 4.008, 4.933], [0.591, 0.907, 1.56], [10.554, 1.208, 5.987], [8.586, 10.144, 2.722], [0.702, 3.683, 1.211], [2.886, 4.536, 7.438], [5.263, 0.368, 9.661], [2.686, 5.419, 1.652], [6.956, 2.474, 3.48], [2.372, 4.151, 9.974], [4.918, 3.936, 9.244], [1.343, 8.094, 8.981], [7.172, 9.169, 9.454], [1.589, 9.924, 6.756], [6.831, 5.78, 5.439], [8.078, 4.774, 3.268], [3.694, 6.254, 9.175], [7.715, 0.916, 8.655], [6.847, 4.725, 7.713], [8.047, 7.116, 7.483], [0.639, 3.664, 6.358], [9.533, 2.577, 2.674], [9.13, 2.845, 7.609], [3.524, 7.47, 3.264], [6.974, 9.63, 6.442], [4.42, 8.617, 9.13], [4.472, 10.348, 7.213], [10.155, 9.752, 8.341], [0.592, 7.85, 4.016], [2.522, 7.894, 0.805], [4.934, 6.981, 1.36], [0.725, 6.157, 0.084], [1.378, 5.987, 5.593], [4.242, 2.15, 3.532], [5.723, 1.0, 5.326], [7.538, 3.291, 9.73], [1.538, 2.495, 3.361], [9.879, 1.859, 9.873], [3.005, 7.711, 6.955], [7.39, 0.568, 0.575]], "Sc": [[8.263, 9.013, 7.725], [5.606, 8.144, 3.097], [6.062, 7.639, 10.457]], "Si": [[1.317, 0.484, 5.645], [0.097, 6.947, 5.25], [8.383, 3.224, 3.608], [5.542, 10.16, 5.985], [3.502, 4.653, 8.935], [6.852, 0.11, 9.759], [5.72, 1.494, 3.801], [1.957, 4.554, 6.116], [1.152, 7.73, 10.57], [6.497, 4.453, 9.266], [4.106, 10.251, 8.801], [1.595, 4.846, 0.573], [9.974, 2.721, 6.27], [4.073, 7.383, 8.061], [0.425, 2.404, 2.171], [0.702, 8.865, 7.683], [7.888, 6.054, 4.25], [6.849, 6.169, 7.01], [8.604, 2.271, 9.022], [2.857, 2.523, 4.298], [7.231, 10.305, 1.908], [3.378, 6.881, 1.759]], "Y": [[0.618, 0.291, 10.052], [10.607, 9.603, 2.681], [2.701, 8.47, 4.997]]}}, "run_times": ["a learned potential's quench at 7 K/ps in LAMMPS, 4 melts to a run, 4 runs (398 to 401 atoms): 4,592 to 4,696 s each on 4 vCPUs (AMD EPYC, Intel Xeon).", "a learned potential's quench of 6 small cells in LAMMPS (81 atoms): 209 s on 4 vCPUs (AMD EPYC).", "r²SCAN relaxation, 6 runs (79 to 81 atoms): 36 to 65 s each on 16 vCPUs (AMD EPYC).", "r²SCAN single point, 6 runs (79 to 81 atoms): 6 to 15 s each on 16 vCPUs (AMD EPYC, Intel Xeon).", "HSE06 single point, 6 runs (79 to 81 atoms): 15 to 38 s each on 16 vCPUs (AMD EPYC, Intel Xeon)."]}